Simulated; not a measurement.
{"material": "F-43m CdTe(100) on P4/nmm CaHI(001)", "family": "junctions of semiconductors and insulators", "design": {"substrate": "CaHI", "film": "CdTe", "fit": 1}, "method": "One abrupt interface between two stoichiometric slabs in vacuum, at 0 K, with the film strained to the substrate. Indices are on the axes of each space group's standard setting. Each crystal was relaxed beforehand in r²SCAN+rVV10 in VASP. The learned potential PET-MAD ranked its faces and endings, and with D3 chose the arrangement, and but for magnetic metals and some other magnets set the film's thinning and inner displacements and each slab's far face, which DFT holds as they are. r²SCAN+rVV10 in our DFT code (PAW, 480 eV, dipole correction) relaxed up to 6 Å on each side of the interface, and the same atoms of each slab alone, for up to three pairs of endings. The values are those of the pair with the highest work of separation less the cost of its two cuts, which is the potential's less what the bare slabs gain in DFT. Band edges are those of the unstrained bulk crystals in HSE06, plus any spin–orbit shift from r²SCAN in VASP, lined up by the atoms' potentials in each slab's middle, and followed to the interface along any field there.", "check_against_measurements": {"summary": "The valence offsets were compared with published measurements on 103 pairs, whatever face was measured, and the conduction offsets on 40, many of them derived from measured gaps. They were 0.91 and 0.93 eV off (root mean square). Half of the valence offsets were within 0.38 eV, but 19 missed by over 1 eV, and the worst by 3.9 eV. Sorted afterwards, those with a face that is said to be made neutral by a partly filled plane, or with a warning of a field, did no better than predicting no change, and those with a gap of over 6 eV were about 1.2 eV off. The work and the dipole are unchecked. About a fifth of the library was added after this comparison: most of its magnets, ordered alloys and semimetals, every crystal of over 24 atoms, and those with Pr, Nd or a noble gas.", "properties": {"valence offset": {"bar": "missed, with a mean error in a change of 0.92 eV, against a bar of 0.35 and 1.76 for predicting no change", "least_change_taken_as_resolved": "0.95 eV"}, "conduction offset": {"bar": "missed, with a mean error in a change of 0.70 eV, against a bar of 0.35 and 1.42 for predicting no change", "least_change_taken_as_resolved": "0.95 eV"}}}, "known_limit": "Our DFT code often warns that a k-mesh, which is shifted off Γ, lacks the crystal's symmetry. For 107 bulk crystals with that warning, the HSE06 gaps were within 0.1 eV of VASP's. Its effect on the slabs is untested.", "warnings": ["Nothing tests how far the two crystals would react in time, or whether this interface could be grown. Other faces, endings or oxygen contents can give very different values."], "caution": "Some of these results are doubtful; see the notes after them.", "substrate": {"formula": "CaHI", "space_group": "P4/nmm", "lattice_lengths_A": [4.012, 4.012, 8.758], "face": "(001)", "cells_in_the_ending": 1, "outer_planes_before_relaxing": "I, Ca at 1.6 Å, H₂ at 2.8 Å", "on_the_relaxed_bare_face": "each element's outermost atom lies at a depth of 0.0 Å for I, 1.6 Å for Ca and 2.8 Å for H", "hse06_gap_eV": 3.91, "r2scan_rvv10_gap_without_spin_orbit_coupling_eV": 3.6, "spin_orbit_coupling_included": true, "bare_ionisation_energy_eV": 6.61, "bare_electron_affinity_eV": 2.7}, "film": {"formula": "CdTe", "space_group": "F-43m", "lattice_lengths_A": [6.527, 6.527, 6.527], "face": "(100)", "cells_in_the_ending": 2, "outer_planes_before_relaxing": "Cd, Te₂ at 1.6 Å", "on_the_relaxed_bare_face": "each element's outermost atom lies at a depth of 0.0 Å for Cd and 0.1 Å for Te", "note": "The lattice lengths are the unstrained crystal's, and the bare levels the strained film's.", "hse06_gap_eV": 1.29, "r2scan_rvv10_gap_without_spin_orbit_coupling_eV": 1.17, "spin_orbit_coupling_included": true, "bare_ionisation_energy_eV": 5.18, "bare_electron_affinity_eV": 3.89}, "fit": "4 cells of CdTe(100) on 5 of CaHI(001), with [01-1] along [120], in 80.5 Å² and 146 atoms; the film is strained by −2.8% and −2.8% in the plane and +4.0% along its normal", "values": {"valence_offset_eV": 1.69, "conduction_offset_eV": -0.93, "work_of_separation_J_per_m2": 0.19, "shortest_distance_across_A": 3.41, "interface_dipole_eV": 0.26, "alignment": "straddling (type I), with the lower conduction edge in CdTe and the higher valence edge in CdTe"}, "standard_errors": {}, "definitions": {"valence_offset_eV": "The film's valence edge less the substrate's.", "conduction_offset_eV": "The film's conduction edge less the substrate's.", "work_of_separation_J_per_m2": "The energy to part the interface into two relaxed slabs, with the film still strained.", "shortest_distance_across_A": "The shortest distance between an atom of the substrate and one of the film.", "interface_dipole_eV": "How far joining raises the film's levels against the substrate's, from where a common vacuum level puts them."}, "search": ["the learned potential PET-MAD, with D3's dispersion, relaxed 32 placings of 2 pairs of endings, and has a work of separation of 0.19 J/m² for this one", "CaHI ends, before relaxing and in one cell of its face, in I, Ca at 1.6 Å, H₂ at 2.8 Å", "CdTe(100) is made neutral by a partly filled outer plane, and ends, before relaxing and in 2 cells of its face, in Cd, Te₂ at 1.6 Å"], "other_endings": ["in the same DFT with CdTe ending in Te, Cd₂ at 1.6 Å, which ranks 0.34 J/m² behind: valence offset +0.38 eV, conduction offset −2.24 eV, dipole +0.01 eV and work of separation 0.10 J/m², with a bare ionisation energy of 6.24 eV for CdTe and Te–I nearest across (its joined cell's furthest atom, of Cd, moved 0.59 Å)"], "bonding": "shortest distance across 3.41 Å (Cd–I, the film's atom first); contacts within 1.17 times their covalent radii and 0.7 Å of both atoms' shortest: none", "structure": {"cell_A": [[4.012, 8.023, 0.0], [-8.023, 4.012, 0.0], [0.0, 0.0, 60.48]], "symbols": "I Ca H H Ca I I Ca H H Ca I I Ca H H Ca I I Ca H H Ca I I Ca H H Ca I I Ca H H Ca I I Ca H H Ca I I Ca H H Ca I I Ca H H Ca I I Ca H H Ca I I Ca H H Ca I I Ca H H Ca I I Ca H H Ca I I Ca H H Ca I I Ca H H Ca I Cd Te Te Cd Cd Te Te Cd Cd Te Te Cd Cd Te Te Cd Cd Te Te Cd Cd Te Te Cd Cd Te Te Cd Cd Te Te Cd Cd Te Te Cd Cd Te Te Cd Cd Te Te Cd Cd Te Te Cd Cd Te Te Cd Cd Te Te Cd", "substrate_atoms": 90, "positions_from_the_learned_potential_A": [[-2.0, 4.01, 6.57], [-4.01, 6.02, 8.16], [-4.01, 4.01, 9.37], [-2.01, 6.02, 9.37], [-2.01, 4.01, 10.58], [-4.01, 6.02, 12.15], [-2.01, 4.01, 15.34], [-4.01, 6.02, 16.91], [-4.01, 4.01, 18.13], [-2.01, 6.02, 18.13], [-2.01, 4.01, 19.34], [-4.01, 6.02, 20.91], [-2.01, 4.01, 24.1], [-4.02, 6.01, 25.66], [-4.02, 3.99, 26.87], [-2.01, 6.02, 26.86], [-2.0, 4.01, 28.06], [-4.01, 5.99, 29.6], [-2.0, 8.02, 6.57], [-4.01, 10.03, 8.16], [-4.01, 8.02, 9.37], [-2.01, 10.03, 9.37], [-2.01, 8.02, 10.58], [-4.01, 10.03, 12.15], [-2.01, 8.02, 15.34], [-4.01, 10.03, 16.91], [-4.01, 8.02, 18.13], [-2.01, 10.03, 18.13], [-2.01, 8.02, 19.34], [-4.01, 10.03, 20.91], [-2.01, 8.02, 24.1], [-4.01, 10.03, 25.65], [-4.02, 8.03, 26.86], [-2.01, 10.03, 26.88], [-2.02, 8.02, 28.07], [-4.02, 10.01, 29.69], [-6.01, 4.01, 6.57], [0.0, 2.0, 8.16], [-8.02, 4.01, 9.37], [-6.02, 6.02, 9.37], [-6.02, 4.01, 10.58], [-0.0, 2.01, 12.15], [-6.02, 4.01, 15.34], [-0.0, 2.01, 16.91], [0.0, 0.0, 18.13], [-6.02, 6.02, 18.13], [-6.02, 4.01, 19.34], [-0.0, 2.01, 20.91], [-6.02, 4.01, 24.1], [-0.0, 2.01, 25.65], [-4.01, 12.03, 26.87], [-6.03, 6.01, 26.86], [-6.03, 4.01, 28.08], [0.01, 2.02, 29.68], [-6.01, 8.02, 6.57], [0.0, 6.02, 8.16], [0.0, 4.01, 9.37], [2.0, 6.02, 9.37], [2.01, 4.01, 10.58], [-0.0, 6.02, 12.15], [2.01, 4.01, 15.34], [-0.0, 6.02, 16.91], [-0.0, 4.01, 18.13], [2.01, 6.02, 18.13], [2.01, 4.01, 19.34], [-0.0, 6.02, 20.91], [2.01, 4.01, 24.1], [-0.0, 6.02, 25.66], [0.0, 4.01, 26.86], [2.01, 6.02, 26.86], [2.0, 4.01, 28.07], [-0.01, 6.04, 29.62], [2.01, 8.02, 6.57], [0.0, 10.03, 8.16], [0.0, 8.02, 9.37], [-2.01, 2.01, 9.37], [2.01, 8.02, 10.58], [-4.01, 2.01, 12.15], [2.01, 8.02, 15.34], [-4.01, 2.01, 16.91], [-0.0, 8.02, 18.13], [-2.01, 2.01, 18.13], [2.01, 8.02, 19.34], [-4.01, 2.01, 20.91], [2.01, 8.02, 24.1], [-0.0, 10.03, 25.65], [0.0, 8.04, 26.87], [-2.0, 2.0, 26.88], [2.02, 8.02, 28.08], [0.01, 10.02, 29.66], [-0.86, 2.92, 53.91], [0.32, 5.25, 53.84], [-4.03, 6.59, 53.85], [-3.87, 11.93, 52.11], [-5.87, 7.92, 52.11], [-6.89, 5.92, 50.4], [-4.86, 9.92, 50.4], [-2.86, 8.92, 48.71], [1.15, 6.92, 48.71], [0.15, 4.91, 47.01], [-3.87, 6.92, 47.01], [-1.86, 5.92, 45.31], [-5.87, 7.92, 45.31], [-6.87, 5.92, 43.61], [-4.87, 9.93, 43.61], [-2.86, 8.92, 41.92], [1.15, 6.92, 41.92], [0.15, 4.91, 40.22], [-3.87, 6.92, 40.22], [-1.86, 5.92, 38.52], [-5.87, 7.92, 38.52], [-6.84, 5.91, 36.84], [-4.92, 9.94, 36.84], [-0.87, 2.78, 35.13], [-4.8, 4.93, 35.13], [-0.23, 4.99, 33.43], [-3.48, 6.83, 33.44], [-5.87, 7.91, 33.3], [-2.87, 8.93, 53.91], [-5.7, 3.25, 53.84], [1.98, 8.59, 53.85], [-1.86, 5.91, 52.11], [0.15, 9.92, 52.11], [-0.87, 7.92, 50.4], [-2.85, 3.9, 50.4], [-0.86, 2.91, 48.71], [-4.87, 4.91, 48.71], [-1.86, 10.93, 47.01], [2.15, 8.92, 47.01], [-3.87, 11.93, 45.31], [0.15, 9.93, 45.31], [-0.86, 7.92, 43.61], [-2.86, 3.91, 43.61], [-0.86, 2.91, 41.92], [-4.87, 4.91, 41.92], [-1.86, 10.93, 40.22], [2.15, 8.92, 40.22], [-3.87, 11.93, 38.52], [0.15, 9.93, 38.52], [-0.88, 7.95, 36.84], [-2.84, 3.88, 36.84], [-2.85, 9.04, 35.14], [1.08, 6.9, 35.12], [-6.19, 3.17, 33.38], [2.42, 8.69, 33.35], [0.11, 9.93, 33.07]], "relaxed_positions_A": [[-2.0, 4.01, 6.57], [-4.01, 6.02, 8.16], [-4.01, 4.01, 9.37], [-2.01, 6.02, 9.37], [-2.01, 4.01, 10.58], [-4.01, 6.02, 12.15], [-2.01, 4.01, 15.34], [-4.01, 6.02, 16.91], [-4.01, 4.01, 18.13], [-2.01, 6.02, 18.13], [-2.01, 4.01, 19.34], [-4.01, 6.02, 20.91], [-2.01, 4.01, 24.1], [-4.02, 6.01, 25.68], [-4.02, 3.99, 26.87], [-2.01, 6.02, 26.86], [-1.99, 4.01, 28.07], [-4.02, 5.99, 29.59], [-2.0, 8.02, 6.57], [-4.01, 10.03, 8.16], [-4.01, 8.02, 9.37], [-2.01, 10.03, 9.37], [-2.01, 8.02, 10.58], [-4.01, 10.03, 12.15], [-2.01, 8.02, 15.34], [-4.01, 10.03, 16.91], [-4.01, 8.02, 18.13], [-2.01, 10.03, 18.13], [-2.01, 8.02, 19.34], [-4.01, 10.03, 20.91], [-2.01, 8.02, 24.1], [-4.01, 10.03, 25.66], [-4.02, 8.03, 26.86], [-2.01, 10.03, 26.88], [-2.02, 8.02, 28.07], [-4.03, 10.0, 29.7], [-6.01, 4.01, 6.57], [0.0, 2.0, 8.16], [-8.02, 4.01, 9.37], [-6.02, 6.02, 9.37], [-6.02, 4.01, 10.58], [0.0, 2.01, 12.15], [-6.02, 4.01, 15.34], [0.0, 2.01, 16.91], [0.0, 0.0, 18.13], [-6.02, 6.02, 18.13], [-6.02, 4.01, 19.34], [0.0, 2.01, 20.91], [-6.02, 4.01, 24.1], [-0.0, 2.01, 25.66], [-4.01, 12.03, 26.88], [-6.03, 6.01, 26.86], [-6.03, 4.01, 28.09], [0.02, 2.03, 29.68], [-6.01, 8.02, 6.57], [0.0, 6.02, 8.16], [0.0, 4.01, 9.37], [2.0, 6.02, 9.37], [2.01, 4.01, 10.58], [0.0, 6.02, 12.15], [2.01, 4.01, 15.34], [0.0, 6.02, 16.91], [0.0, 4.01, 18.13], [2.01, 6.02, 18.13], [2.01, 4.01, 19.34], [0.0, 6.02, 20.91], [2.01, 4.01, 24.1], [0.0, 6.02, 25.67], [0.0, 4.01, 26.86], [2.02, 6.02, 26.86], [2.0, 4.01, 28.07], [-0.01, 6.05, 29.6], [2.01, 8.02, 6.57], [0.0, 10.03, 8.16], [0.0, 8.02, 9.37], [-2.01, 2.01, 9.37], [2.01, 8.02, 10.58], [-4.01, 2.01, 12.15], [2.01, 8.02, 15.34], [-4.01, 2.01, 16.91], [0.0, 8.02, 18.13], [-2.01, 2.01, 18.13], [2.01, 8.02, 19.34], [-4.01, 2.01, 20.91], [2.01, 8.02, 24.1], [-0.0, 10.03, 25.65], [0.0, 8.04, 26.87], [-2.0, 2.0, 26.88], [2.02, 8.02, 28.09], [0.01, 10.03, 29.67], [-0.86, 2.92, 53.93], [0.31, 5.25, 53.86], [-4.04, 6.59, 53.87], [-3.87, 11.93, 52.12], [-5.87, 7.92, 52.12], [-6.89, 5.92, 50.41], [-4.86, 9.92, 50.41], [-2.87, 8.92, 48.72], [1.15, 6.92, 48.72], [0.14, 4.91, 47.02], [-3.87, 6.92, 47.02], [-1.86, 5.92, 45.32], [-5.87, 7.92, 45.32], [-6.88, 5.92, 43.63], [-4.87, 9.93, 43.63], [-2.87, 8.92, 41.93], [1.15, 6.92, 41.93], [0.14, 4.91, 40.23], [-3.87, 6.92, 40.23], [-1.86, 5.92, 38.53], [-5.87, 7.92, 38.53], [-6.84, 5.91, 36.84], [-4.91, 9.93, 36.84], [-0.87, 2.79, 35.14], [-4.8, 4.93, 35.14], [-0.23, 5.0, 33.44], [-3.46, 6.82, 33.45], [-5.86, 7.91, 33.28], [-2.87, 8.93, 53.93], [-5.7, 3.25, 53.86], [1.98, 8.59, 53.87], [-1.87, 5.91, 52.12], [0.14, 9.92, 52.12], [-0.87, 7.92, 50.41], [-2.86, 3.9, 50.41], [-0.86, 2.91, 48.72], [-4.87, 4.91, 48.72], [-1.86, 10.93, 47.02], [2.15, 8.92, 47.02], [-3.87, 11.93, 45.32], [0.14, 9.93, 45.32], [-0.86, 7.92, 43.63], [-2.87, 3.91, 43.63], [-0.86, 2.91, 41.93], [-4.87, 4.91, 41.93], [-1.86, 10.93, 40.23], [2.15, 8.92, 40.23], [-3.87, 11.93, 38.53], [0.14, 9.93, 38.53], [-0.88, 7.95, 36.85], [-2.84, 3.87, 36.85], [-2.85, 9.03, 35.15], [1.08, 6.9, 35.13], [-6.2, 3.17, 33.39], [2.44, 8.68, 33.37], [0.12, 9.93, 33.08]], "largest_force_eV_per_A": 0.015}, "notes_on_the_results": {"warnings": ["CdTe's bare levels, and so the dipole, are those of its partly filled plane, and may be far from a real surface's. So may the line-up, where the crystals hardly bond.", "The joined cell has rearranged, moving an atom of Cd in CdTe by 1.5 Å, and another search could end elsewhere.", "Alone, the slab of CdTe has rearranged, moving an atom of Cd by 1.6 Å, much as in the joined cell. Its bare levels are that slab's, and the work is measured against it."]}, "run_times": ["structure search with the learned potential PET-MAD and D3 (146 atoms): 262 s on 16 vCPUs (AMD EPYC).", "r²SCAN+rVV10 potentials and edges of a bulk crystal in our DFT code, 2 runs (2 to 6 atoms): 4 s each on 16 vCPUs (AMD EPYC).", "HSE06 band edges of a bulk crystal in our DFT code, 2 runs (2 to 6 atoms): 9 to 10 s each on 16 vCPUs (AMD EPYC).", "r²SCAN+rVV10 relaxation of a slab in our DFT code, 5 runs (56 to 146 atoms): 46 to 292 s each on 16 vCPUs (AMD EPYC).", "r²SCAN+rVV10 single point of a slab in our DFT code, 4 runs (56 to 146 atoms): 106 to 587 s each on 16 vCPUs (AMD EPYC).", "r²SCAN+rVV10 single point of a slab in our DFT code (146 atoms): 242 s on 60 vCPUs (Intel Xeon)."]}